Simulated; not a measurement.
{"formula": "HfPtIn", "space_group": "P-62c", "property": "plasma frequency and Fermi velocity", "method": {"name": "r²SCAN", "program": "The DFT code and BoltzTraP2 26.3.1", "known_error": "In our tests on 28 metals, its plasma frequencies missed the measured ones by 13% in the median and were mostly too high, most of all in the magnets Fe and FeSn, at 1.7 and 2.6 times the measured."}, "notes": ["BoltzTraP2 interpolated the bands from 832 irreducible k-points. The sums over the Fermi surface are at 300 K, without spin–orbit coupling. The plasma frequency is Drude's, unscreened. All electrons are taken to have one mean free path λ, which isn't calculated. Correlations that make electrons heavier are left out."], "caution": "The crystal's structure or ground state is in some doubt; see the notes after the results.", "structure": {"cell": {"a": 7.429, "c": 7.209}, "sites": [["Hf", "6h", 0.0201, 0.4085, 0.25], ["Pt", "2b", 0, 0, 0.25], ["Pt", "4f", "1/3", "2/3", 0.5368], ["In", "6g", 0.7301, 0, 0]], "relaxed_in": "r²SCAN", "starting_structure": "a guess, made by putting other elements into another crystal's structure, and relaxing or resizing it with learned potentials"}, "values": {"plasma_frequency_eV": 1.55, "rms_fermi_velocity_1e5_m_per_s": 2.25, "resistivity_times_mean_free_path_1e-16_ohm_m2": 50.1, "lowest_plasma_frequency_eV": 0.99, "highest_plasma_frequency_eV": 2.29, "resistivity_times_mean_free_path_along_best_axis_1e-16_ohm_m2": 26.2, "resistivity_times_mean_free_path_along_worst_axis_1e-16_ohm_m2": 92.3}, "ground_state": {"method": "r²SCAN", "program": "dft", "energy_above_hull_meV_per_atom": 1, "magnetic_order": "none"}, "notes_on_the_results": {"notes": ["The plasma frequency is 0.99 eV in the ab plane and 2.29 along c, with a root mean square of 1.55. On their own k-mesh, these sums have 0.35 states per eV and atom at the Fermi level.", "The resistivity times λ is 92.3 × 10⁻¹⁶ Ω m² in the ab plane and 26.2 along c, with a harmonic mean of 50.1.", "The remaining notes are on the crystal's structure and ground state.", "Learned potentials relaxed some other structures of this formula and put them higher, and DFT didn't calculate them, so one may still be lower."]}, "run_times": {"this_property": ["r²SCAN single point with band energies, 9 runs (18 atoms, 162 k-points): from 17 s (bands at 32 k-points) to 7.8 min (bands at 832 k-points) on 16 vCPUs (Intel Xeon), summing to 24 min.", "BoltzTraP2, band interpolation and Boltzmann transport, 5 runs (18 atoms, 6 bands): from 2 s (32 irreducible k-points) to 6 s (832 irreducible k-points) on 4 vCPUs (AMD EPYC), summing to 15 s.", "Together these used 6.4 vCPU-hours."]}}